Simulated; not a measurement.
{"formula": "Cs6TaP4", "space_group": "P6_3mc", "property": "Bader charges", "method": {"name": "r²SCAN+rVV10, with Bader's analysis of the density", "program": "our DFT code", "known_error": "In our tests on over 100 crystals, our DFT code's and VASP's mean charges of an element differed by 0.01 e in the median, and by about 0.3 e at most, in perchlorates, where our DFT code's match a calculation with all the electrons."}, "notes": ["A Bader charge is not an oxidation state: in a salt it's usually smaller, and in an alloy it also counts how the atoms share the space.", "Our own script averages the atoms' charges, and gives any maximum of the density on a bond between two like atoms of a non-metal or metalloid to those atoms.", "Electrons between the atoms, as in an electride, count as an atom's unless the density has a maximum there.", "The values leave out spin–orbit coupling."], "caution": "The crystal's structure or ground state is in some doubt; see the notes after the results.", "values": {"mean_charges_e": {"Cs": 0.71, "Ta": 1.56, "P": -1.46}, "mean_basin_volumes_Å3": {"Cs": 40.0, "Ta": 16.7, "P": 41.1}}, "structure": {"cell": {"a": 10.761, "c": 8.724}, "sites": [["Cs", "6c", 0.1441, 0.8559, 0], ["Cs", "6c", 0.4631, 0.5369, 0.3098], ["Ta", "2b", "1/3", "2/3", 0.7098], ["P", "2b", "1/3", "2/3", 0.9822], ["P", "6c", 0.211, 0.789, 0.6237]], "relaxed_in": "r²SCAN+rVV10", "starting_structure": "a guess, made by putting other elements into another crystal's structure, and relaxing or resizing it with learned potentials"}, "ground_state": {"method": "r²SCAN+rVV10", "program": "our DFT code", "energy_above_hull_meV_per_atom": 24, "magnetic_order": "ferromagnetic", "kind_of_order_is_decided_in_this_method": false}, "notes_on_the_results": {"notes": ["The basins leave out 4% of the cell, where the density is under 0.001 electrons per bohr³.", "The remaining notes are on the crystal's structure and ground state.", "The magnetic order is undecided, since a rougher run with opposed spins, which are slight within the atomic spheres, ended near or below parallel spins and wasn't followed up. DFT often gives a metal weak moments that the real one lacks, so this one's may not be real.", "The ground state's Fermi level lies about 0.4 eV below a gap of about 0.8 eV, with 2 holes between them for every 22 atoms."]}, "run_times": {"this_property": ["Our DFT code, r²SCAN+rVV10 single point with Bader charges (22 atoms, 150 k-points, spin-polarised): 2.7 min on 16 vCPUs (Intel Xeon)."]}}